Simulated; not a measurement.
{"series": "Pairs of Zn on a site of Ga with a defect on a site of As in zinc-blende GaAs, at the charge 0", "what_changes": "the partner", "about": "These values are gathered from the members' own records, and the series may have further members that aren't given here. A pair of members is compared in the methods that have both. The methods disagree on it if two put it in opposite orders, each by more than any stated margin, and it's otherwise too close to tell if one is within that margin. Signs are counted likewise. A percentage is null where the mean size is within the margin. Agreement between methods doesn't show that they're right.", "quantities": [{"quantity": "the relaxation volume, in Å³", "methods_and_checks": ["Plane-wave PAW DFT, from supercells' stresses, with each method on its own lattice. Against measurements, and as a share of their mean size, HSE06 missed the volumes of 12 dopants in Si, Ge, GaAs and diamond by 20% on average, the pressure shifts of 16 levels in Si, Ge, GaAs and InP by 19%, and the traceless dipoles of 6 defects in Si and diamond by 26%, with every clear sign right. Most of those levels' shifts are largely the band's own. No other host was checked, and so no oxide or nitride."], "members": [{"member": "Ga on a site of As", "HSE06": 8.6, "DD-r²SCAN": 6.8, "r²SCAN": 5.8}, {"member": "O on a site of As", "HSE06": -16.5, "DD-r²SCAN": -16.8, "r²SCAN": -17.0}, {"member": "S on a site of As", "HSE06": -4.4, "DD-r²SCAN": -4.6, "r²SCAN": -4.9}, {"member": "Se on a site of As", "HSE06": 1.8, "DD-r²SCAN": 1.4, "r²SCAN": 1.3}, {"member": "Te on a site of As", "HSE06": 11.4, "DD-r²SCAN": 11.2, "r²SCAN": 11.1}, {"member": "a vacancy of As", "HSE06": -9.5, "DD-r²SCAN": -10.0, "r²SCAN": -10.4}], "agreement": {"margin": 0.7, "all methods": {"on_each_member's_sign": {"agree": 6, "disagree": 0}, "on_each_pair's_order": {"agree": 15, "disagree": 0}}, "DD-r²SCAN against HSE06": {"on_each_member's_sign": {"agree": 6, "disagree": 0}, "on_each_pair's_order": {"agree": 15, "disagree": 0}, "mean_difference": -0.567, "mean_absolute_difference_as_percent_of_the_mean_size": 6.5, "mean_absolute_difference_in_changes_between_members_as_percent_of_their_mean_size": 4.5}, "r²SCAN against HSE06": {"on_each_member's_sign": {"agree": 6, "disagree": 0}, "on_each_pair's_order": {"agree": 15, "disagree": 0}, "mean_difference": -0.917, "mean_absolute_difference_as_percent_of_the_mean_size": 10.5, "mean_absolute_difference_in_changes_between_members_as_percent_of_their_mean_size": 6.8}}}]}